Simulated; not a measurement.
{"series": "Adsorption of H on AlN(0001)", "what_changes": "how the surface is ended", "about": "These values are gathered from the members' own records, and the series may have further members that aren't given here. A pair of members is compared in the methods that have both. The methods disagree on it if two put it in opposite orders, each by more than any stated margin, and it's otherwise too close to tell if one is within that margin. Signs are counted likewise. A percentage is null where the mean size is within the margin. Agreement between methods doesn't show that they're right.", "quantities": [{"quantity": "adsorption energy, in eV", "methods_and_checks": ["Plane-wave PAW DFT, with one adsorbate in a periodic slab's cell. A learned potential proposed the poses, r²SCAN+rVV10 relaxed the best, and the other functionals took its lowest structure, which they relaxed again on metals and left as it was elsewhere, so another form may be lower in them. Each value is for the lowest structure found in which the adsorbate stays whole, counted from the clean slab and the free adsorbate, and is negative for binding. A member that reacted in every start, or in effect in its lowest structure, is missing. Reactions weren't searched for and no barrier was calculated, so a member with no remark on a lower product may be only metastable too. Members can also differ in their cell, as each one's coverage shows, and unlike surfaces in their slab's thickness and in how fully they're ended."], "members": [{"member": "AlN(0001), with three F for every four top Al atoms", "note": "1.0 per nm²; H bonded to the surface's N at 1.03 Å, with 1 Al–N and 1 Al–F bonds of the slab opened; its class is unchecked against measurements", "r²SCAN+rVV10": -0.84, "rev-vdW-DF2": -0.94, "RPBE-D3": -0.9, "HSE06-D3": -0.68, "ωB97M-V": -0.53}, {"member": "AlN(0001), with NH₂ on three in four of the top Al atoms and NH₃ on the rest", "note": "1.0 per nm²; H bonded to the surface's N at 1.04 Å; on a denser k-mesh than usual; this state may have a partly filled band, so its energy may depend more than usual on the coverage; its class is unchecked against measurements; its own record has a doubt", "rev-vdW-DF2": -1.19, "RPBE-D3": -0.99}, {"member": "AlN(0001), with OH on three in four of the top Al atoms and H₂O on the rest", "note": "1.0 per nm²; H bonded to the surface's O at 0.96 Å, with 2 O–H bonds of the slab opened; counted from a metastable form of the clean slab; on a denser k-mesh than usual; this state may have a partly filled band, so its energy may depend more than usual on the coverage; its class is unchecked against measurements; its own record has a doubt", "rev-vdW-DF2": -0.91, "RPBE-D3": -0.65}]}]}